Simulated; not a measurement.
{"formula": "Ta5Mo4", "space_group": "P-3m1", "property": "orbital make-up of the electronic states", "method": {"name": "r²SCAN, with Löwdin's projections of the states", "program": "our DFT code", "known_error": "In our tests on 61 crystals, our DFT code and VASP agreed within 0.05 eV on a centre and 1 point on a share nine times in ten, but another choice of orbitals often changes a share by 10 to 60% of itself, and typically moves a centre by 0.1 eV, or by 0.3 for an early metal's d and 0.7 for a metal's p."}, "notes": ["Our DFT code projects the states on free atoms' orbitals, made orthogonal by Löwdin's method, and our own script averages over energy, so counts and shares are approximate.", "A shell's centre is the mean energy of the middle 80% of its filled states, over all its element's atoms, and its marks are the means around their 10% and 90% points. Its count includes its share of the bonds, so a formally empty shell has one too.", "Energies are from the Fermi level, and states are counted down to −17 eV. A shell may have gaps between its marks, so its centre is a mean and needn't be a level. Weight in a distant band can pull a mark far out, and the centre too.", "Densities of states are of both spins, and are converged to about 5%, except beside narrow peaks and in dips. Those at the Fermi level are averaged over about 0.1 eV, so beside a steep edge they take in its tail.", "The rest of the states lies in shells that aren't named, such as most elements' outer s, or in no orbital, as between the atoms. Most metals' empty p shells aren't projected on, so their neighbours' counts and shares take in part of that weight.", "These states are calculated without spin–orbit coupling, which would split Ta 5d."], "caution": "The crystal's structure or ground state is in some doubt; see the notes after the results.", "values": {"filled_shells": {"Ta 5d": {"electrons_per_atom": 3.9, "centre_eV": -2.01, "lower_mark_eV": -3.9, "upper_mark_eV": -0.5}, "Mo 4d": {"electrons_per_atom": 5.3, "centre_eV": -1.98, "lower_mark_eV": -3.9, "upper_mark_eV": -0.5}}, "states_at_the_fermi_level_per_eV_per_atom": 0.78, "mean_states_per_eV_per_atom_in_ranges_from_the_fermi_level": {"−1.5 to 0 eV": 1.28, "−0.3 to 0 eV": 0.96, "0 to 0.3 eV": 0.57, "0 to 1.5 eV": 0.4}, "shares_at_the_fermi_level_percent": {"Ta 5d": 43, "Mo 4d": 41, "the rest": 16}, "states_at_the_fermi_level_per_eV_per_atom_of_its_element": {"Ta 5d": 0.61, "Mo 4d": 0.72}}, "structure": {"cell": {"a": 4.563, "c": 8.38}, "sites": [["Ta", "1a", 0, 0, 0], ["Ta", "2d", "1/3", "2/3", 0.2181], ["Ta", "2d", "1/3", "2/3", 0.5662], ["Mo", "2c", 0, 0, 0.3379], ["Mo", "2d", "1/3", "2/3", 0.889]], "relaxed_in": "r²SCAN", "starting_structure": "a guess, made by putting other elements into another crystal's structure, and relaxing or resizing it with learned potentials"}, "ground_state": {"method": "r²SCAN", "program": "our DFT code", "energy_above_hull_meV_per_atom": 1, "magnetic_order": "none"}, "notes_on_the_results": {"notes": ["Within 1.5 eV of the Fermi level the density of states, per eV and atom and averaged over about 0.1 eV, is highest (1.80) at −0.80 eV. It stays above half of that from −2.28 to −0.08 eV, which reaches beyond those 1.5 eV. Within 1.5 eV of the Fermi level it is lowest (0.28) at +0.80 eV.", "The remaining notes are on the crystal's structure and ground state.", "Learned potentials relaxed some other structures of this formula and put them higher, and DFT didn't calculate them, so one may still be lower."]}, "run_times": {"this_property": ["Our DFT code, r²SCAN single point with density of states (9 atoms, 405 k-points, 2,312-point k-mesh for the density of states): 15 s on 16 vCPUs (AMD EPYC)."]}}